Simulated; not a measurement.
{"material": "R32 Ni₃Se₂(01-12) on Fd-3m Gd₂Ti₂O₇(110)", "family": "metals on semiconductors and insulators", "design": {"substrate": "Gd2Ti2O7", "film": "Ni3Se2", "fit": 1}, "method": "One abrupt interface between two stoichiometric slabs in vacuum, at 0 K, with the film strained to the substrate. Indices are on the axes of each space group's standard setting. Each crystal was relaxed beforehand in r²SCAN+rVV10 in VASP. The learned potential PET-MAD ranked its faces and endings, and with D3 chose the arrangement, and but for magnetic metals and some other magnets set the film's thinning and inner displacements and each slab's far face, which DFT holds as they are. r²SCAN+rVV10 in our DFT code (PAW, 480 eV, dipole correction) relaxed up to 6 Å on each side of the interface, and the same atoms of each slab alone, for up to three pairs of endings. The values are those of the pair with the highest work of separation less the cost of its two cuts, which is the potential's less what the bare slabs gain in DFT. Band edges are those of the unstrained bulk crystals in HSE06, plus any spin–orbit shift from r²SCAN in VASP, lined up by the atoms' potentials in each slab's middle, and followed to the interface along any field there.", "check_against_measurements": {"summary": "The barriers were compared with published measurements on 249 pairs, whatever face was measured and with a pair's two barriers related by its measured gap, and were 0.45 eV off for electrons and 0.53 for holes (root mean square), with the largest misses on wide gaps. Their differences between two substrates under one metal beat predicting none, though for electrons only narrowly without the gaps of over 5 eV, but those between two metals on one substrate didn't: they were 0.44 eV off against 0.38, though 70% of those measured at 0.2 eV or more had the right sign. The works were compared with those of 62 pairs, mostly from liquid drops on ceramics or glass and then raised by 28% (the median by which the solid metals' calculated surface energies exceed their liquids' measured surface tensions), and were 0.76 J/m² too high on average, most of all on nitrides, SiC and diamond, and their differences were worse than predicting none (1.04 against 0.54 J/m²). The dipole is unchecked. Where two metals' barriers were calculated to differ by 0.65 eV or more, the measured difference was typically a third of that, so a ranking of metals is the calculation's, and may not hold in real contacts. The 25 electron barriers that were calculated at 0.6 eV or less, with 1.5 eV or more for holes, were 0.5 eV too low on average. About a fifth of the library was added after this comparison: most of its magnets, ordered alloys and semimetals, every crystal of over 24 atoms, and those with Pr, Nd or a noble gas. Eleven electron barriers with those metals, seven of them Cr's, were then 0.77 eV off, or 0.43 without Cr on BN, which was 2.2 eV too low. Three more were stopped unfinished.", "properties": {"electron barrier": {"bar": "missed, with an error in a change of substrate of 0.63 eV, against a bar of 0.40 and 1.31 for predicting no change", "least_change_taken_as_resolved": "0.65 eV"}, "hole barrier": {"bar": "missed, with an error in a change of substrate of 0.80 eV, against a bar of 0.40 and 1.71 for predicting no change", "least_change_taken_as_resolved": "0.8 eV"}}, "failed": {"a barrier's change between two metals on one substrate": "an error of 0.44 eV, against a bar of 0.40 and 0.38 for predicting no change", "work of separation": "an error in a change of 1.04 J/m², against a bar of 0.45 and 0.54 for predicting no change"}}, "known_limit": "Against measurements of liquid metals on crystals with a gap, this method's works of separation did worse than predicting no change. They are those of ideal, clean faces, and can be many times the measured ones, above all on diamond, SiC and nitrides. Where our DFT code holds a lanthanide's 4f shell in the core, it uses pslibrary's PAW files with an added f projector. That projector was set by agreement with VASP, so a repeat in VASP isn't wholly independent.", "warnings": ["The 4f electrons of Gd are held in the core, as for a trivalent atom, by pslibrary's PAW files with an added f projector that was set by agreement with VASP.", "Nothing tests how far the two crystals would react in time, or whether this interface could be grown. Other faces, endings or oxygen contents can give very different values."], "caution": "Some of these results are doubtful; see the notes after them.", "substrate": {"formula": "Gd2Ti2O7", "space_group": "Fd-3m", "lattice_lengths_A": [10.132, 10.132, 10.132], "face": "(110)", "cells_in_the_ending": 1, "outer_planes_before_relaxing": "O₂, GdTi at 0.3 Å, O₂ at 0.7 Å, Gd₂Ti₂O₆ at 2.1 Å (the cut goes through a plane of O₄, and leaves it partly filled, with O₂)", "on_the_relaxed_bare_face": "each element's outermost atom lies at a depth of 0.0 Å for O, 0.3 Å for Gd and 0.4 Å for Ti", "hse06_gap_eV": 4.49, "r2scan_rvv10_gap_without_spin_orbit_coupling_eV": 3.29, "spin_orbit_coupling_included": true, "bare_ionisation_energy_eV": 6.95, "bare_electron_affinity_eV": 2.46}, "film": {"formula": "Ni3Se2", "space_group": "R32", "lattice_lengths_A": [5.96, 5.96, 7.173], "face": "(01-12)", "cells_in_the_ending": 1, "outer_planes_before_relaxing": "Se, Ni at 0.8 Å, Ni at 1.5 Å, Ni at 2.3 Å (the cut goes through a plane of Se₂, and leaves it partly filled, with Se)", "on_the_relaxed_bare_face": "each element's outermost atom lies at a depth of 0.0 Å for Se and 0.8 Å for Ni", "note": "The lattice lengths are the unstrained crystal's, and the bare levels the strained film's.", "bare_work_function_eV": 4.9}, "fit": "3 cells of Ni₃Se₂(01-12) on 1 of Gd₂Ti₂O₇(110), with [2-201] along [1-10], in 72.6 Å² and 192 atoms; the film is strained by −1.3% and −1.8% in the plane and +1.6% along its normal", "values": {"electron_barrier_eV": 1.64, "hole_barrier_eV": 2.85, "work_of_separation_J_per_m2": 0.37, "shortest_distance_across_A": 1.94, "interface_dipole_eV": 0.8}, "standard_errors": {}, "definitions": {"electron_barrier_eV": "The substrate's conduction edge less the Fermi level.", "hole_barrier_eV": "The Fermi level less the substrate's valence edge.", "work_of_separation_J_per_m2": "The energy to part the interface into two relaxed slabs, with the film still strained.", "shortest_distance_across_A": "The shortest distance between an atom of the substrate and one of the film.", "interface_dipole_eV": "How far joining raises the film's levels against the substrate's, from where a common vacuum level puts them."}, "search": ["the learned potential PET-MAD, with D3's dispersion, relaxed 32 placings, and has a work of separation of 0.47 J/m² for this one", "Gd₂Ti₂O₇ ends, before relaxing and in one cell of its face, in O₂, GdTi at 0.3 Å, O₂ at 0.7 Å, Gd₂Ti₂O₆ at 2.1 Å (the cut goes through a plane of O₄, and leaves it partly filled, with O₂)", "Ni₃Se₂ ends, before relaxing and in one cell of its face, in Se, Ni at 0.8 Å, Ni at 1.5 Å, Ni at 2.3 Å (the cut goes through a plane of Se₂, and leaves it partly filled, with Se)", "Ni₃Se₂ is chiral, and the search may have laid it in either hand", "the potential has no spin, and was given Y in place of Gd"], "other_endings": [], "bonding": "shortest distance across 1.94 Å (Ni–O, the film's atom first); contacts within 1.17 times their covalent radii and 0.7 Å of both atoms' shortest: Ni–O 1.4 per nm² at 1.94 Å, Se–Ti 1.4 per nm² at 2.84 Å, Se–Gd 2.8 per nm² at 3.25–3.59 Å, Ni–Gd 1.4 per nm² at 3.74 Å", "structure": {"cell_A": [[7.165, 0.0, 0.0], [0.0, 10.132, 0.0], [0.0, 0.0, 50.4]], "symbols": "O O Gd Ti O O Gd Gd Ti Ti O O O O O O O O O O Gd Gd Ti Ti O O O O Gd Gd Ti Ti O O O O O O O O O O Gd Gd Ti Ti O O O O Gd Gd Ti Ti O O O O O O O O O O Gd Gd Ti Ti O O O O Gd Gd Ti Ti O O O O O O O O O O Gd Gd Ti Ti O O O O Gd Gd Ti Ti O O O O O O O O O O Gd Gd Ti Ti O O O O Gd Gd Ti Ti O O O O O O O O Gd Ti O O Se Ni Ni Ni Se Se Ni Ni Ni Se Se Ni Ni Ni Se Se Ni Ni Ni Se Se Ni Ni Ni Se Se Ni Ni Ni Se Se Ni Ni Ni Se Se Ni Ni Ni Se Se Ni Ni Ni Se Se Ni Ni Ni Se Se Ni Ni Ni Se Se Ni Ni Ni Se", "substrate_atoms": 132, "positions_from_the_learned_potential_A": [[2.02, 7.67, 7.53], [5.14, 7.67, 7.53], [7.16, 9.12, 7.85], [3.58, 8.65, 7.88], [5.0, 0.04, 8.06], [2.17, 0.04, 8.06], [5.36, 6.44, 9.5], [1.81, 6.44, 9.5], [5.28, 1.11, 9.56], [1.88, 1.1, 9.56], [7.16, 7.86, 9.53], [3.58, 5.24, 9.47], [3.58, 1.97, 9.47], [0.0, 0.84, 9.19], [3.58, 8.11, 9.59], [7.16, 4.92, 9.4], [5.14, 10.13, 10.99], [5.71, 2.63, 10.78], [1.45, 2.63, 10.78], [2.02, 10.12, 10.99], [3.58, 3.73, 10.98], [0.0, 8.75, 11.48], [3.58, 8.81, 11.45], [0.0, 3.93, 10.96], [2.13, 7.63, 11.64], [1.45, 5.11, 11.6], [5.72, 5.11, 11.59], [5.04, 7.63, 11.64], [1.73, 1.42, 13.05], [5.43, 1.41, 13.05], [1.81, 6.25, 13.07], [5.38, 6.26, 13.07], [3.58, 2.61, 12.98], [7.16, 0.07, 13.1], [7.16, 7.16, 13.08], [3.58, 5.59, 13.1], [7.16, 3.01, 13.04], [3.58, 9.74, 13.04], [1.46, 5.07, 14.5], [2.12, 7.6, 14.5], [5.04, 7.6, 14.5], [5.7, 5.07, 14.5], [0.0, 8.87, 14.83], [3.58, 3.8, 14.83], [0.0, 3.8, 14.83], [3.58, 8.87, 14.83], [5.7, 2.53, 15.16], [5.04, 0.0, 15.16], [2.12, 0.0, 15.16], [1.46, 2.53, 15.16], [5.37, 6.33, 16.62], [1.79, 6.33, 16.62], [5.37, 1.27, 16.62], [1.79, 1.27, 16.62], [0.0, 7.6, 16.62], [3.58, 5.07, 16.62], [3.58, 2.07, 16.62], [0.0, 0.47, 16.62], [3.58, 8.07, 16.62], [0.0, 4.6, 16.62], [5.04, 0.0, 18.08], [5.7, 2.53, 18.08], [1.46, 2.53, 18.08], [2.12, 0.0, 18.08], [3.58, 3.8, 18.41], [0.0, 8.87, 18.41], [3.58, 8.87, 18.41], [0.0, 3.8, 18.41], [2.12, 7.6, 18.74], [1.46, 5.07, 18.74], [5.7, 5.07, 18.74], [5.04, 7.6, 18.74], [1.79, 1.27, 20.2], [5.37, 1.27, 20.2], [1.79, 6.33, 20.2], [5.37, 6.33, 20.2], [3.58, 2.53, 20.2], [0.0, 0.0, 20.2], [0.0, 7.13, 20.2], [3.58, 5.53, 20.2], [0.0, 3.0, 20.2], [3.58, 9.66, 20.2], [1.46, 5.07, 21.66], [2.12, 7.6, 21.66], [5.04, 7.6, 21.66], [5.7, 5.07, 21.66], [0.0, 8.87, 22.0], [3.58, 3.8, 22.0], [0.0, 3.8, 22.0], [3.58, 8.87, 22.0], [5.7, 2.53, 22.33], [5.04, 0.0, 22.33], [2.12, 0.0, 22.33], [1.46, 2.53, 22.33], [5.27, 6.51, 23.78], [1.8, 6.43, 23.71], [5.39, 1.2, 23.75], [1.78, 1.2, 23.74], [7.15, 7.66, 23.84], [3.55, 5.12, 23.73], [3.6, 2.09, 23.75], [0.01, 0.51, 23.74], [3.54, 8.08, 23.79], [0.05, 4.65, 23.79], [5.05, 0.05, 25.25], [5.73, 2.56, 25.2], [1.48, 2.58, 25.19], [2.17, 0.07, 25.24], [3.62, 3.66, 25.36], [7.13, 8.81, 25.81], [3.59, 9.02, 25.84], [0.01, 3.74, 25.4], [2.08, 7.74, 26.08], [1.57, 5.09, 25.89], [5.54, 5.08, 25.74], [5.02, 7.69, 25.96], [1.84, 1.35, 27.28], [5.43, 1.36, 27.37], [1.67, 6.27, 27.25], [5.41, 6.16, 27.21], [3.64, 2.82, 27.35], [0.05, 0.16, 27.35], [7.09, 7.04, 27.38], [3.54, 6.06, 27.73], [0.03, 3.01, 27.25], [3.62, 9.99, 27.42], [1.38, 5.14, 28.8], [5.68, 4.86, 28.46], [3.43, 4.17, 29.02], [0.14, 3.57, 28.97], [5.95, 2.32, 29.48], [1.67, 2.63, 29.27], [4.72, 7.59, 42.87], [6.31, 9.0, 42.02], [5.53, 1.01, 41.19], [5.46, 7.17, 40.62], [2.54, 9.47, 39.9], [6.04, 9.3, 39.76], [4.32, 0.57, 39.07], [0.73, 9.42, 38.35], [3.11, 9.02, 37.62], [4.95, 7.8, 36.9], [3.71, 0.97, 36.8], [6.74, 9.08, 36.1], [5.55, 1.04, 35.31], [5.57, 7.4, 34.72], [2.63, 9.54, 33.93], [6.12, 9.42, 33.78], [4.46, 0.61, 33.04], [5.55, 6.34, 32.63], [3.06, 9.22, 31.7], [3.6, 1.09, 30.88], [7.11, 0.84, 42.87], [1.54, 2.24, 42.02], [0.76, 4.39, 41.19], [0.68, 0.42, 40.62], [4.93, 2.72, 39.9], [1.26, 2.55, 39.76], [6.71, 3.95, 39.07], [3.11, 2.66, 38.35], [5.5, 2.26, 37.62], [0.18, 1.04, 36.9], [6.1, 4.35, 36.8], [1.95, 2.3, 36.07], [0.78, 4.39, 35.34], [0.77, 0.6, 34.61], [5.03, 2.77, 33.77], [1.33, 2.69, 33.76], [6.8, 4.07, 33.06], [0.76, 9.41, 32.48], [5.35, 2.53, 31.28], [5.9, 4.82, 31.07], [2.33, 4.22, 42.87], [3.92, 5.62, 42.02], [3.14, 7.76, 41.19], [3.07, 3.8, 40.62], [0.16, 6.09, 39.9], [3.65, 5.93, 39.76], [1.93, 7.33, 39.07], [5.5, 6.04, 38.35], [0.72, 5.64, 37.62], [2.56, 4.42, 36.9], [1.32, 7.73, 36.8], [4.33, 5.67, 36.09], [3.15, 7.78, 35.35], [3.17, 3.95, 34.6], [0.27, 6.18, 33.96], [3.72, 6.07, 33.84], [2.04, 7.39, 33.08], [3.14, 2.65, 32.46], [0.63, 5.99, 31.64], [1.39, 7.96, 30.8]], "relaxed_positions_A": [[2.02, 7.67, 7.53], [5.14, 7.67, 7.53], [7.16, 9.12, 7.85], [3.58, 8.65, 7.88], [5.0, 0.04, 8.06], [2.17, 0.04, 8.06], [5.36, 6.44, 9.5], [1.81, 6.44, 9.5], [5.28, 1.11, 9.56], [1.88, 1.1, 9.56], [7.16, 7.86, 9.53], [3.58, 5.24, 9.47], [3.58, 1.97, 9.47], [0.0, 0.84, 9.19], [3.58, 8.11, 9.59], [7.16, 4.92, 9.4], [5.14, 10.13, 10.99], [5.71, 2.63, 10.78], [1.45, 2.63, 10.78], [2.02, 10.12, 10.99], [3.58, 3.73, 10.98], [0.0, 8.75, 11.48], [3.58, 8.81, 11.45], [0.0, 3.93, 10.96], [2.13, 7.63, 11.64], [1.45, 5.11, 11.6], [5.72, 5.11, 11.59], [5.04, 7.63, 11.64], [1.73, 1.42, 13.05], [5.43, 1.41, 13.05], [1.81, 6.25, 13.07], [5.38, 6.26, 13.07], [3.58, 2.61, 12.98], [7.16, 0.07, 13.1], [7.16, 7.16, 13.08], [3.58, 5.59, 13.1], [7.16, 3.01, 13.04], [3.58, 9.74, 13.04], [1.46, 5.07, 14.5], [2.12, 7.6, 14.5], [5.04, 7.6, 14.5], [5.7, 5.07, 14.5], [0.0, 8.87, 14.83], [3.58, 3.8, 14.83], [0.0, 3.8, 14.83], [3.58, 8.87, 14.83], [5.7, 2.53, 15.16], [5.04, 0.0, 15.16], [2.12, 0.0, 15.16], [1.46, 2.53, 15.16], [5.37, 6.33, 16.62], [1.79, 6.33, 16.62], [5.37, 1.27, 16.62], [1.79, 1.27, 16.62], [0.0, 7.6, 16.62], [3.58, 5.07, 16.62], [3.58, 2.07, 16.62], [0.0, 0.47, 16.62], [3.58, 8.07, 16.62], [0.0, 4.6, 16.62], [5.04, 0.0, 18.08], [5.7, 2.53, 18.08], [1.46, 2.53, 18.08], [2.12, 0.0, 18.08], [3.58, 3.8, 18.41], [0.0, 8.87, 18.41], [3.58, 8.87, 18.41], [0.0, 3.8, 18.41], [2.12, 7.6, 18.74], [1.46, 5.07, 18.74], [5.7, 5.07, 18.74], [5.04, 7.6, 18.74], [1.79, 1.27, 20.2], [5.37, 1.27, 20.2], [1.79, 6.33, 20.2], [5.37, 6.33, 20.2], [3.58, 2.53, 20.2], [0.0, 0.0, 20.2], [0.0, 7.13, 20.2], [3.58, 5.53, 20.2], [0.0, 3.0, 20.2], [3.58, 9.66, 20.2], [1.46, 5.07, 21.66], [2.12, 7.6, 21.66], [5.04, 7.6, 21.66], [5.7, 5.07, 21.66], [0.0, 8.87, 22.0], [3.58, 3.8, 22.0], [0.0, 3.8, 22.0], [3.58, 8.87, 22.0], [5.7, 2.53, 22.33], [5.04, 0.0, 22.33], [2.12, 0.0, 22.33], [1.46, 2.53, 22.33], [5.29, 6.48, 23.8], [1.83, 6.45, 23.78], [5.39, 1.19, 23.77], [1.79, 1.2, 23.76], [7.16, 7.67, 23.85], [3.56, 5.1, 23.77], [3.59, 2.06, 23.77], [0.0, 0.52, 23.75], [3.56, 8.09, 23.78], [0.04, 4.61, 23.8], [5.05, 0.03, 25.25], [5.73, 2.54, 25.23], [1.47, 2.55, 25.22], [2.14, 0.04, 25.24], [3.61, 3.65, 25.41], [7.13, 8.82, 25.83], [3.59, 9.0, 25.84], [-0.0, 3.73, 25.43], [2.09, 7.69, 26.03], [1.55, 5.06, 25.9], [5.58, 5.07, 25.78], [5.01, 7.67, 25.96], [1.82, 1.35, 27.35], [5.41, 1.34, 27.45], [1.67, 6.25, 27.27], [5.42, 6.16, 27.23], [3.64, 2.82, 27.43], [0.03, 0.13, 27.44], [7.11, 7.04, 27.37], [3.54, 6.03, 27.71], [0.02, 3.01, 27.29], [3.6, 9.95, 27.42], [1.38, 5.15, 28.81], [5.69, 4.89, 28.49], [3.45, 4.18, 29.12], [0.11, 3.61, 29.01], [5.91, 2.38, 29.53], [1.64, 2.65, 29.32], [4.74, 7.62, 42.94], [6.33, 9.02, 42.09], [5.55, 1.03, 41.26], [5.48, 7.2, 40.69], [2.56, 9.49, 39.97], [6.06, 9.33, 39.83], [4.34, 0.59, 39.14], [0.75, 9.44, 38.42], [3.13, 9.04, 37.69], [4.97, 7.82, 36.96], [3.73, 1.0, 36.87], [6.75, 9.11, 36.17], [5.56, 1.07, 35.38], [5.57, 7.43, 34.79], [2.65, 9.56, 34.03], [6.13, 9.46, 33.85], [4.45, 0.66, 33.1], [5.54, 6.36, 32.71], [3.07, 9.22, 31.78], [3.58, 1.11, 30.95], [7.13, 0.86, 42.94], [1.56, 2.27, 42.09], [0.78, 4.41, 41.26], [0.7, 0.44, 40.69], [4.95, 2.74, 39.97], [1.28, 2.57, 39.83], [6.73, 3.97, 39.14], [3.13, 2.69, 38.42], [5.52, 2.29, 37.69], [0.2, 1.06, 36.96], [6.12, 4.37, 36.87], [1.97, 2.33, 36.13], [0.8, 4.4, 35.41], [0.78, 0.63, 34.68], [5.04, 2.8, 33.86], [1.32, 2.7, 33.83], [6.79, 4.11, 33.14], [0.78, 9.48, 32.55], [5.33, 2.57, 31.37], [5.89, 4.85, 31.15], [2.35, 4.24, 42.94], [3.94, 5.64, 42.09], [3.17, 7.79, 41.26], [3.09, 3.82, 40.69], [0.18, 6.12, 39.97], [3.67, 5.95, 39.83], [1.95, 7.35, 39.14], [5.52, 6.07, 38.42], [0.74, 5.66, 37.69], [2.58, 4.44, 36.96], [1.34, 7.75, 36.87], [4.35, 5.7, 36.14], [3.17, 7.8, 35.43], [3.17, 3.97, 34.66], [0.27, 6.2, 34.06], [3.71, 6.1, 33.91], [2.01, 7.45, 33.17], [3.14, 2.68, 32.53], [0.6, 6.02, 31.75], [1.36, 7.99, 30.91]], "largest_force_eV_per_A": 0.024}, "notes_on_the_results": {"warnings": ["Gd₂Ti₂O₇'s bare levels, and so the dipole, are those of its partly filled plane, and may be far from a real surface's. So may the line-up, where the crystals hardly bond."]}, "run_times": ["structure search with the learned potential PET-MAD and D3 (192 atoms): 469 s on 16 vCPUs (AMD EPYC).", "r²SCAN+rVV10 potentials and edges of a bulk crystal in our DFT code (22 atoms): 9 s on 16 vCPUs (AMD EPYC).", "HSE06 band edges of a bulk crystal in our DFT code (22 atoms): 91 s on 60 vCPUs (AMD EPYC).", "r²SCAN+rVV10 relaxation of a slab in our DFT code, 3 runs (132 to 192 atoms): 854 to 7,818 s each on 16 vCPUs (AMD EPYC, Intel Xeon).", "r²SCAN+rVV10 single point of a slab in our DFT code (192 atoms): 7,891 s on 60 vCPUs (Intel Xeon).", "r²SCAN+rVV10 single point of a slab in our DFT code (132 atoms): 787 s on 16 vCPUs (AMD EPYC).", "r²SCAN+rVV10 relaxation of a slab in our DFT code (60 atoms): 44 s on 16 vCPUs (AMD EPYC).", "r²SCAN+rVV10 single point of a slab in our DFT code (60 atoms): 93 s on 16 vCPUs (AMD EPYC)."]}